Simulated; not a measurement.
{"material": "I4₁/amd YSi₂(101) on I4₁/a CaWO₄(101)", "family": "metals on semiconductors and insulators", "design": {"substrate": "CaWO4", "film": "YSi2", "fit": 1}, "method": "One abrupt interface between two stoichiometric slabs in vacuum, at 0 K, with the film strained to the substrate. Each crystal was relaxed beforehand in r²SCAN+rVV10 in VASP. The learned potential PET-MAD ranked its faces and endings, and with D3 chose the arrangement, and but for a ferromagnet set the film's thinning and inner displacements and each slab's far face, which DFT holds as they are. r²SCAN+rVV10 in our DFT code (PAW, 480 eV, dipole correction) relaxed up to 6 Å on each side of the interface, and the same atoms of each slab alone, for up to three pairs of endings. The values are those of the pair with the highest work of separation less what its two cuts cost in the potential. Band edges are those of the unstrained bulk crystals in HSE06, plus any spin–orbit shift from r²SCAN in VASP, lined up by the atoms' potentials in each slab's middle, and followed to the interface along any field there.", "check_against_measurements": {"summary": "The barriers were compared with published measurements on 249 pairs, whatever face was measured and with a pair's two barriers related by its measured gap, and were 0.45 eV off for electrons and 0.53 for holes (root mean square), with the largest misses on wide gaps. Their differences between two substrates under one metal beat predicting none, though for electrons only narrowly without the gaps of over 5 eV, but those between two metals on one substrate didn't: they were 0.44 eV off against 0.38, though 70% of those measured at 0.2 eV or more had the right sign. The works were compared with those of 62 pairs, mostly from liquid drops on ceramics or glass and then raised by 28% (the median by which the solid metals' calculated surface energies exceed their liquids' measured surface tensions), and were 0.76 J/m² too high on average, most of all on nitrides, SiC and diamond, and their differences were worse than predicting none (1.04 against 0.54 J/m²). The dipole is unchecked. Where two metals' barriers were calculated to differ by 0.65 eV or more, the measured difference was typically a third of that, so a ranking of metals is the calculation's, and may not hold in real contacts. The 25 electron barriers that were calculated at 0.6 eV or less, with 1.5 eV or more for holes, were 0.5 eV too low on average. About a fifth of the library was added after this comparison: most of its magnets, ordered alloys and semimetals, every crystal of over 24 atoms, and those with Pr, Nd or a noble gas. Eleven electron barriers with those metals, seven of them Cr's, were then 0.77 eV off, or 0.43 without Cr on BN, which was 2.2 eV too low. Three more were stopped unfinished.", "properties": {"electron barrier": {"bar": "missed, with an error in a change of substrate of 0.63 eV, against a bar of 0.40 and 1.31 for predicting no change", "least_change_taken_as_resolved": "0.65 eV"}, "hole barrier": {"bar": "missed, with an error in a change of substrate of 0.80 eV, against a bar of 0.40 and 1.71 for predicting no change", "least_change_taken_as_resolved": "0.8 eV"}}, "failed": {"a barrier's change between two metals on one substrate": "an error of 0.44 eV, against a bar of 0.40 and 0.38 for predicting no change", "work of separation": "an error in a change of 1.04 J/m², against a bar of 0.45 and 0.54 for predicting no change"}}, "known_limit": "Against measurements of liquid metals on crystals with a gap, this method's works of separation did worse than predicting no change. They are those of ideal, clean faces, and can be many times the measured ones, above all on diamond, SiC and nitrides. Where a line on other endings gives only their values, their warnings weren't printed. Such an ending may have a field, charge in its bands, next to no gap or rearranged atoms, as about half of those in a test of junctions did. Our DFT code often warns that a k-mesh, which is shifted off Γ, lacks the crystal's symmetry. For 107 bulk crystals with that warning, the HSE06 gaps were within 0.1 eV of VASP's. Its effect on the slabs is untested.", "warnings": ["Nothing tests whether the two crystals would react, or whether this interface could be grown. Other faces, endings or oxygen contents can give very different values."], "substrate": {"formula": "CaWO4", "space_group": "I4_1/a", "lattice_lengths_A": [5.222, 5.222, 11.258], "face": "(101)", "cells_in_the_ending": 1, "outer_planes_before_relaxing": "CaO, O at 0.5 Å, O at 0.8 Å, W at 1.2 Å", "hse06_gap_eV": 5.58, "spin_orbit_coupling_included": true, "bare_ionisation_energy_eV": 7.02, "bare_electron_affinity_eV": 1.44}, "film": {"formula": "YSi2", "space_group": "I4_1/amd", "lattice_lengths_A": [3.953, 3.953, 14.593], "face": "(101)", "cells_in_the_ending": 1, "outer_planes_before_relaxing": "Y, Si at 0.6 Å, Si at 1.3 Å, Si at 1.6 Å", "bare_work_function_eV": 3.14}, "fit": "3 cells of YSi₂(101) on 3 of CaWO₄(101), with [13-1] along [1-3-1], in 97.2 Å² and 216 atoms; the film is strained by +4.7% and +3.6% in the plane and −3.6% along its normal", "values": {"electron_barrier_eV": 0.86, "hole_barrier_eV": 4.72, "work_of_separation_J_per_m2": 0.76, "shortest_distance_across_A": 2.25, "interface_dipole_eV": 0.85}, "standard_errors": {}, "definitions": {"electron_barrier_eV": "The substrate's conduction edge less the Fermi level.", "hole_barrier_eV": "The Fermi level less the substrate's valence edge.", "work_of_separation_J_per_m2": "The energy to part the interface into two relaxed slabs, with the film still strained.", "shortest_distance_across_A": "The shortest distance between an atom of the substrate and one of the film.", "interface_dipole_eV": "How far joining raises the film's levels against the substrate's, from where a common vacuum level puts them."}, "search": ["the learned potential PET-MAD, with D3's dispersion, relaxed 96 placings of 3 pairs of endings, and has a work of separation of 0.94 J/m² for this one", "CaWO₄ ends, before relaxing and in one cell of its face, in CaO, O at 0.5 Å, O at 0.8 Å, W at 1.2 Å", "YSi₂ ends, before relaxing and in one cell of its face, in Y, Si at 0.6 Å, Si at 1.3 Å, Si at 1.6 Å"], "other_endings": ["in the same DFT with YSi₂ ending in Si, Y at 0.6 Å, Y at 1.6 Å, Si at 2.2 Å, which ranks 0.09 J/m² behind: electron barrier 0.86 eV, hole barrier 4.73 eV, dipole +1.23 eV and work of separation 0.59 J/m²", "in the same DFT with YSi₂ ending in Si, Si at 0.3 Å, Si at 1.0 Å, Y at 1.6 Å, which ranks 0.21 J/m² behind: electron barrier 1.25 eV, hole barrier 4.33 eV, dipole +2.02 eV and work of separation 0.48 J/m²"], "bonding": "shortest distance across 2.25 Å (Y–O, the film's atom first); contacts within 1.17 times their covalent radii and 0.7 Å of both atoms' shortest: Y–O 5.1 per nm² at 2.25–2.56 Å, Si–Ca 4.1 per nm² at 3.08–3.28 Å", "structure": {"cell_A": [[7.833, 6.205, 0.0], [-7.833, 6.205, 0.0], [0.0, 0.0, 48.0]], "symbols": "Ca O O O W O O W O O O Ca Ca O O O W O O W O O O Ca Ca O O O W O O W O O O Ca Ca O O O W O O W O O O Ca Ca O O O W O O W O O O Ca Ca O O O W O O W O O O Ca Ca O O O W O O W O O O Ca Ca O O O W O O W O O O Ca Ca O O O W O O W O O O Ca Ca O O O W O O W O O O Ca Ca O O O W O O W O O O Ca Ca O O O W O O W O O O Ca Y Si Si Si Si Y Y Si Si Si Si Y Y Si Si Si Si Y Y Si Si Si Si Y Y Si Si Si Si Y Y Si Si Si Si Y Y Si Si Si Si Y Y Si Si Si Si Y Y Si Si Si Si Y Y Si Si Si Si Y Y Si Si Si Si Y Y Si Si Si Si Y", "substrate_atoms": 144, "positions_from_the_learned_potential_A": [[0.06, 7.34, 7.78], [-3.69, 5.57, 7.36], [0.65, 9.53, 7.78], [3.35, 8.65, 8.27], [-0.04, 10.97, 8.54], [-6.48, 5.86, 8.88], [1.38, 7.16, 9.61], [2.63, 8.41, 9.87], [-3.5, 4.37, 10.09], [1.77, 9.81, 10.59], [-1.29, 7.84, 10.97], [-5.22, 5.8, 11.04], [-0.0, 9.49, 12.2], [1.36, 7.47, 12.27], [0.82, 11.71, 12.68], [-4.4, 4.72, 13.04], [2.61, 6.92, 13.41], [-1.35, 8.15, 13.74], [1.35, 9.34, 14.26], [-5.22, 4.36, 14.59], [1.79, 6.56, 14.96], [-6.04, 5.78, 15.32], [-3.96, 3.82, 15.74], [-0.0, 8.02, 15.78], [-0.0, 11.67, 16.96], [1.35, 9.66, 16.99], [-1.79, 7.7, 17.41], [0.82, 6.92, 17.77], [2.61, 9.11, 18.14], [-3.96, 4.14, 18.47], [-6.48, 5.33, 19.0], [-0.0, 6.56, 19.33], [1.79, 8.76, 19.7], [-0.82, 7.98, 20.06], [-4.0, 6.03, 20.51], [0.03, 10.17, 20.5], [2.63, 7.71, 21.65], [-6.54, 5.55, 22.08], [-4.36, 3.83, 22.31], [0.89, 9.02, 22.71], [-5.21, 5.16, 23.17], [1.26, 6.36, 23.16], [-1.22, 7.43, 24.15], [0.17, 8.56, 24.27], [-5.93, 5.08, 24.86], [-0.47, 10.02, 24.96], [1.44, 7.88, 25.4], [-1.71, 5.75, 25.75], [-5.16, 7.34, 7.78], [6.75, 5.57, 7.36], [3.26, 3.33, 7.78], [-1.87, 8.65, 8.27], [2.57, 4.77, 8.54], [3.96, 5.86, 8.88], [-3.84, 7.16, 9.61], [-2.59, 8.41, 9.87], [-0.89, 10.58, 10.09], [4.38, 3.6, 10.59], [1.32, 1.64, 10.97], [5.22, 5.8, 11.04], [2.61, 3.28, 12.2], [-3.87, 7.47, 12.27], [3.43, 5.5, 12.68], [-1.79, 10.93, 13.04], [-2.61, 6.92, 13.41], [1.26, 1.94, 13.74], [-3.87, 9.34, 14.26], [5.22, 4.36, 14.59], [-3.43, 6.56, 14.96], [4.4, 5.78, 15.32], [-1.35, 10.03, 15.74], [-5.22, 8.02, 15.78], [2.61, 5.46, 16.96], [3.96, 3.45, 16.99], [0.82, 1.49, 17.41], [-4.4, 6.92, 17.77], [-2.61, 9.11, 18.14], [-1.35, 10.35, 18.47], [3.96, 5.33, 19.0], [-5.22, 6.56, 19.33], [-3.43, 8.76, 19.7], [1.79, 1.77, 20.06], [6.43, 5.96, 20.5], [2.63, 3.99, 20.45], [-2.65, 7.66, 21.69], [3.86, 5.62, 21.86], [-1.72, 9.78, 22.07], [3.47, 2.89, 22.69], [5.32, 5.03, 22.74], [-4.26, 6.68, 23.28], [0.99, 1.55, 23.76], [2.55, 2.27, 24.12], [4.78, 4.77, 24.39], [2.16, 3.83, 25.0], [-4.83, 7.67, 25.71], [7.43, 6.2, 25.11], [5.28, 7.34, 7.78], [1.53, 5.57, 7.36], [-1.96, 3.33, 7.78], [0.74, 2.44, 8.27], [-2.65, 4.77, 8.54], [-1.26, 5.86, 8.88], [6.6, 7.16, 9.61], [0.02, 2.21, 9.87], [1.72, 4.37, 10.09], [-0.84, 3.6, 10.59], [3.93, 7.84, 10.97], [-0.0, 5.8, 11.04], [-2.61, 3.28, 12.2], [-1.26, 1.26, 12.27], [-1.79, 5.5, 12.68], [0.82, 4.72, 13.04], [-0.0, 0.71, 13.41], [3.87, 8.15, 13.74], [-1.26, 3.13, 14.26], [-0.0, 4.36, 14.59], [7.01, 6.56, 14.96], [-0.82, 5.78, 15.32], [1.26, 3.82, 15.74], [5.22, 8.02, 15.78], [-2.61, 5.46, 16.96], [-1.26, 3.45, 16.99], [3.43, 7.7, 17.41], [6.04, 6.92, 17.77], [-0.0, 2.91, 18.14], [1.26, 4.14, 18.47], [-1.26, 5.33, 19.0], [5.22, 6.56, 19.33], [-0.82, 2.55, 19.7], [4.4, 7.98, 20.06], [1.22, 6.02, 20.53], [-2.64, 4.03, 20.47], [-0.03, 1.47, 21.61], [-1.37, 5.67, 21.8], [0.86, 3.7, 21.98], [-1.78, 2.88, 22.42], [0.05, 5.09, 22.73], [6.54, 6.29, 23.06], [3.84, 7.81, 23.79], [-2.66, 2.79, 23.99], [-0.5, 4.55, 24.31], [-3.24, 4.39, 24.63], [-1.63, 2.01, 25.17], [2.88, 5.99, 24.7], [1.98, 7.81, 40.64], [-0.15, 1.6, 40.42], [5.18, 7.8, 39.96], [-3.9, 3.66, 39.59], [1.52, 1.6, 38.71], [-1.0, 3.66, 38.25], [3.29, 7.81, 37.25], [0.7, 1.57, 36.55], [-1.66, 1.59, 36.02], [-2.84, 3.65, 35.74], [2.61, 9.9, 35.15], [0.09, 3.63, 34.5], [4.31, 7.81, 33.58], [1.79, 9.82, 32.94], [-0.59, 1.59, 32.34], [-1.76, 3.65, 32.04], [-4.14, 3.69, 31.55], [1.09, 3.55, 30.75], [5.35, 7.79, 29.85], [2.87, 9.97, 29.38], [0.43, 1.46, 28.38], [-0.78, 3.56, 28.16], [-3.25, 3.63, 27.75], [2.27, 7.94, 27.44], [-5.85, 5.74, 40.64], [-0.15, 5.73, 40.42], [-2.66, 5.73, 39.96], [-3.9, 7.8, 39.59], [1.52, 5.74, 38.71], [-1.0, 7.79, 38.25], [-4.54, 5.74, 37.25], [0.7, 5.71, 36.55], [-1.66, 5.72, 36.02], [-2.84, 7.79, 35.74], [-5.22, 7.83, 35.15], [0.09, 7.77, 34.5], [-3.52, 5.74, 33.58], [1.79, 1.55, 32.94], [-0.59, 5.72, 32.34], [-1.75, 7.79, 32.05], [-4.12, 7.8, 31.53], [1.18, 7.8, 30.87], [-2.4, 5.67, 29.88], [-4.75, 7.69, 29.29], [0.49, 5.6, 28.44], [-0.57, 7.82, 28.44], [-2.83, 7.79, 27.79], [-5.16, 5.76, 27.03], [1.98, 3.67, 40.64], [-0.15, 9.87, 40.42], [-2.66, 9.87, 39.96], [3.94, 5.73, 39.59], [1.52, 9.88, 38.71], [6.83, 5.72, 38.25], [3.29, 3.68, 37.25], [0.7, 9.84, 36.55], [-1.66, 9.86, 36.02], [4.99, 5.72, 35.74], [2.61, 5.76, 35.15], [0.09, 11.91, 34.5], [4.31, 3.68, 33.58], [1.79, 5.68, 32.94], [-0.59, 9.86, 32.34], [6.05, 5.73, 32.03], [3.65, 5.73, 31.49], [-6.77, 5.77, 30.77], [-2.49, 9.91, 29.86], [2.77, 5.66, 29.32], [0.51, 10.06, 28.49], [6.84, 5.74, 28.11], [4.37, 5.75, 27.6], [2.52, 3.36, 27.2]], "relaxed_positions_A": [[0.06, 7.34, 7.78], [-3.69, 5.57, 7.36], [0.65, 9.53, 7.78], [3.35, 8.65, 8.27], [-0.04, 10.97, 8.54], [-6.48, 5.86, 8.88], [1.38, 7.16, 9.61], [2.63, 8.41, 9.87], [-3.5, 4.37, 10.09], [1.77, 9.81, 10.59], [-1.29, 7.84, 10.97], [-5.22, 5.8, 11.04], [-0.0, 9.49, 12.2], [1.36, 7.47, 12.27], [0.82, 11.71, 12.68], [-4.4, 4.72, 13.04], [2.61, 6.92, 13.41], [-1.35, 8.15, 13.74], [1.35, 9.34, 14.26], [-5.22, 4.36, 14.59], [1.79, 6.56, 14.96], [-6.04, 5.78, 15.32], [-3.96, 3.82, 15.74], [0.0, 8.02, 15.78], [0.0, 11.67, 16.96], [1.35, 9.66, 16.99], [-1.79, 7.7, 17.41], [0.82, 6.92, 17.77], [2.61, 9.11, 18.14], [-3.96, 4.14, 18.47], [-6.48, 5.33, 19.0], [0.0, 6.56, 19.33], [1.79, 8.76, 19.7], [-0.82, 7.98, 20.06], [-3.98, 6.03, 20.49], [0.05, 10.18, 20.57], [2.64, 7.71, 21.69], [-6.53, 5.55, 22.01], [-4.35, 3.8, 22.28], [0.9, 9.02, 22.67], [-5.21, 5.15, 23.14], [1.27, 6.33, 23.15], [-1.21, 7.42, 24.08], [0.15, 8.59, 24.24], [-5.94, 5.08, 24.81], [-0.53, 10.06, 24.88], [1.42, 7.94, 25.38], [-1.75, 5.76, 25.81], [-5.16, 7.34, 7.78], [6.75, 5.57, 7.36], [3.26, 3.33, 7.78], [-1.87, 8.65, 8.27], [2.57, 4.77, 8.54], [3.96, 5.86, 8.88], [-3.84, 7.16, 9.61], [-2.59, 8.41, 9.87], [-0.89, 10.58, 10.09], [4.38, 3.6, 10.59], [1.32, 1.64, 10.97], [5.22, 5.8, 11.04], [2.61, 3.28, 12.2], [-3.87, 7.47, 12.27], [3.43, 5.5, 12.68], [-1.79, 10.93, 13.04], [-2.61, 6.92, 13.41], [1.26, 1.94, 13.74], [-3.87, 9.34, 14.26], [5.22, 4.36, 14.59], [-3.43, 6.56, 14.96], [4.4, 5.78, 15.32], [-1.35, 10.03, 15.74], [-5.22, 8.02, 15.78], [2.61, 5.46, 16.96], [3.96, 3.45, 16.99], [0.82, 1.49, 17.41], [-4.4, 6.92, 17.77], [-2.61, 9.11, 18.14], [-1.35, 10.35, 18.47], [3.96, 5.33, 19.0], [-5.22, 6.56, 19.33], [-3.43, 8.76, 19.7], [1.79, 1.77, 20.06], [6.46, 5.97, 20.47], [2.64, 3.99, 20.51], [-2.63, 7.65, 21.76], [3.9, 5.62, 21.8], [-1.73, 9.78, 22.07], [3.5, 2.91, 22.68], [5.28, 5.0, 22.78], [-4.26, 6.66, 23.22], [0.97, 1.54, 23.74], [2.51, 2.32, 24.1], [4.68, 4.76, 24.42], [2.09, 3.86, 24.97], [-4.8, 7.69, 25.61], [7.43, 6.23, 25.13], [5.28, 7.34, 7.78], [1.53, 5.57, 7.36], [-1.96, 3.33, 7.78], [0.74, 2.44, 8.27], [-2.65, 4.77, 8.54], [-1.26, 5.86, 8.88], [6.6, 7.16, 9.61], [0.02, 2.21, 9.87], [1.72, 4.37, 10.09], [-0.84, 3.6, 10.59], [3.93, 7.84, 10.97], [-0.0, 5.8, 11.04], [-2.61, 3.28, 12.2], [-1.26, 1.26, 12.27], [-1.79, 5.5, 12.68], [0.82, 4.72, 13.04], [0.0, 0.71, 13.41], [3.87, 8.15, 13.74], [-1.26, 3.13, 14.26], [0.0, 4.36, 14.59], [7.01, 6.56, 14.96], [-0.82, 5.78, 15.32], [1.26, 3.82, 15.74], [5.22, 8.02, 15.78], [-2.61, 5.46, 16.96], [-1.26, 3.45, 16.99], [3.43, 7.7, 17.41], [6.04, 6.92, 17.77], [0.0, 2.91, 18.14], [1.26, 4.14, 18.47], [-1.26, 5.33, 19.0], [5.22, 6.56, 19.33], [-0.82, 2.55, 19.7], [4.4, 7.98, 20.06], [1.24, 6.02, 20.5], [-2.63, 4.03, 20.52], [-0.05, 1.45, 21.64], [-1.34, 5.67, 21.75], [0.87, 3.7, 22.01], [-1.76, 2.89, 22.41], [0.04, 5.08, 22.75], [6.49, 6.27, 23.06], [3.84, 7.79, 23.76], [-2.68, 2.8, 23.96], [-0.56, 4.56, 24.32], [-3.27, 4.4, 24.58], [-1.64, 2.03, 25.14], [2.83, 6.03, 24.78], [1.88, 7.83, 40.65], [-0.25, 1.62, 40.43], [5.08, 7.82, 39.97], [-4.0, 3.68, 39.6], [1.42, 1.62, 38.72], [-1.11, 3.67, 38.26], [3.19, 7.83, 37.26], [0.6, 1.59, 36.55], [-1.76, 1.61, 36.03], [-2.95, 3.67, 35.74], [2.51, 9.92, 35.15], [-0.01, 3.65, 34.5], [4.21, 7.83, 33.59], [1.69, 9.84, 32.94], [-0.69, 1.61, 32.35], [-1.81, 3.67, 32.04], [-4.2, 3.7, 31.55], [1.14, 3.62, 30.78], [5.34, 7.83, 29.85], [2.84, 9.97, 29.37], [0.55, 1.52, 28.45], [-0.72, 3.59, 28.17], [-3.27, 3.66, 27.76], [2.32, 7.94, 27.44], [-5.95, 5.76, 40.65], [-0.25, 5.75, 40.43], [-2.76, 5.75, 39.97], [-4.0, 7.82, 39.6], [1.42, 5.76, 38.72], [-1.11, 7.81, 38.26], [-4.64, 5.76, 37.26], [0.6, 5.73, 36.55], [-1.76, 5.74, 36.03], [-2.95, 7.81, 35.74], [-5.32, 7.85, 35.15], [-0.01, 7.79, 34.5], [-3.62, 5.76, 33.59], [1.69, 1.56, 32.94], [-0.69, 5.74, 32.35], [-1.81, 7.81, 32.03], [-4.19, 7.82, 31.53], [1.18, 7.8, 30.86], [-2.43, 5.71, 29.9], [-4.84, 7.71, 29.3], [0.54, 5.63, 28.43], [-0.57, 7.81, 28.4], [-2.9, 7.81, 27.81], [-5.19, 5.78, 27.05], [1.88, 3.69, 40.65], [-0.25, 9.89, 40.43], [-2.76, 9.89, 39.97], [3.84, 5.75, 39.6], [1.42, 9.9, 38.72], [6.73, 5.74, 38.26], [3.19, 3.69, 37.26], [0.6, 9.86, 36.55], [-1.76, 9.88, 36.03], [4.89, 5.74, 35.74], [2.51, 5.78, 35.15], [-0.01, 11.93, 34.5], [4.21, 3.7, 33.59], [1.69, 5.7, 32.94], [-0.69, 9.88, 32.35], [6.01, 5.75, 32.03], [3.63, 5.76, 31.52], [-6.74, 5.76, 30.8], [-2.47, 9.9, 29.87], [2.83, 5.7, 29.33], [0.53, 10.02, 28.48], [6.94, 5.77, 28.13], [4.45, 5.79, 27.62], [2.57, 3.44, 27.2]], "largest_force_eV_per_A": 0.065}, "run_times": ["structure search with the learned potential PET-MAD and D3 (216 atoms): 702 s on 16 vCPUs (Intel Xeon).", "r²SCAN+rVV10 potentials and edges of a bulk crystal in our DFT code (12 atoms): 8 s on 16 vCPUs (Intel Xeon).", "HSE06 band edges of a bulk crystal in our DFT code (12 atoms): 14 s on 16 vCPUs (AMD EPYC).", "r²SCAN+rVV10 relaxation of a slab in our DFT code, 7 runs (72 to 216 atoms): 40 to 616 s each on 16 vCPUs (AMD EPYC, Intel Xeon).", "r²SCAN+rVV10 single point of a slab in our DFT code, 3 runs (216 atoms): 236 to 717 s each on 60 vCPUs (AMD EPYC).", "r²SCAN+rVV10 single point of a slab in our DFT code, 4 runs (72 to 144 atoms): 41 to 173 s each on 16 vCPUs (AMD EPYC, Intel Xeon)."]}